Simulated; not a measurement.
{"formula": "H2Se", "space_group": "Pbcm", "property": "Bader charges", "method": {"name": "r²SCAN+rVV10, with Bader's analysis of the density", "program": "our DFT code", "known_error": "In our tests on over 100 crystals, our DFT code's and VASP's mean charges of an element differed by 0.01 e in the median, and by about 0.3 e at most, in perchlorates, where our DFT code's match a calculation with all the electrons."}, "notes": ["A Bader charge is not an oxidation state: in a salt it's usually smaller, and in an alloy it also counts how the atoms share the space.", "Our own script averages the atoms' charges, and gives any maximum of the density on a bond between two like atoms of a non-metal or metalloid to those atoms.", "The remaining notes are on the crystal's structure and ground state.", "In a crystal of molecules, the gap in r²SCAN+rVV10 was typically 35 to 45% narrower than by G₀W₀ in our tests."], "values": {"mean_charges_e": {"H": -0.04, "Se": 0.07}, "mean_basin_volumes_Å3": {"H": 7.5, "Se": 33.6}}, "structure": {"cell": {"a": 4.201, "b": 13.623, "c": 6.785}, "sites": [["H", "4d", 0.192, 0.2186, 0.25], ["H", "4d", 0.2172, 0.0613, 0.25], ["H", "8e", 0.3274, 0.6224, 0.5929], ["Se", "4d", 0.0376, 0.636, 0.25], ["Se", "4d", 0.4333, 0.3924, 0.25]], "relaxed_in": "r²SCAN+rVV10", "starting_structure": "a guess, made by putting other elements into another crystal's structure, and relaxing or resizing it with learned potentials"}, "ground_state": {"method": "r²SCAN+rVV10", "program": "our DFT code", "energy_above_hull_meV_per_atom": 0, "magnetic_order": "none"}, "run_times": {"this_property": ["Our DFT code, r²SCAN+rVV10 single point with Bader charges (24 atoms, 96 k-points): 15 s on 16 vCPUs (Intel Xeon)."]}}